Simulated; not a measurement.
{"formula": "Na5TlSe4", "space_group": "P2_1/m", "property": "Bader charges", "method": {"name": "r²SCAN+rVV10, with Bader's analysis of the density", "program": "our DFT code", "known_error": "In our tests on over 100 crystals, our DFT code's and VASP's mean charges of an element differed by 0.01 e in the median, and by about 0.3 e at most, in perchlorates, where our DFT code's match a calculation with all the electrons."}, "notes": ["Sites are numbered by element in the order of the structure's list, and are given only where an element's atoms differ by 0.05 e or more.", "A Bader charge is not an oxidation state: in a salt it's usually smaller, and in an alloy it also counts how the atoms share the space.", "Our own script averages the atoms' charges, and gives any maximum of the density on a bond between two like atoms of a non-metal or metalloid to those atoms.", "The values leave out spin–orbit coupling.", "The remaining notes are on the crystal's structure and ground state.", "The gap in r²SCAN+rVV10 is typically 20 to 30% too narrow, by our tests."], "values": {"mean_charges_e": {"Na": 0.84, "Tl": 0.67, "Se": -1.22}, "charges_of_unlike_sites_e": {"Se1": -1.17, "Se2": -1.22, "Se3": -1.24}, "mean_basin_volumes_Å3": {"Na": 10.2, "Tl": 26.5, "Se": 45.4}}, "structure": {"cell": {"a": 6.97, "b": 9.23, "c": 8.073, "beta": 90.38}, "sites": [["Na", "2a", 0, 0, 0], ["Na", "2e", 0.0103, 0.25, 0.4826], ["Na", "2e", 0.3365, 0.25, 0.8353], ["Na", "4f", 0.3471, 0.5126, 0.3341], ["Tl", "2e", 0.6354, 0.25, 0.1704], ["Se", "2e", 0.2512, 0.25, 0.175], ["Se", "2e", 0.7707, 0.25, 0.8618], ["Se", "4f", 0.227, 0.5148, 0.6714]], "relaxed_in": "r²SCAN+rVV10", "starting_structure": "a guess, made by putting other elements into another crystal's structure, and relaxing or resizing it with learned potentials"}, "ground_state": {"method": "r²SCAN+rVV10", "program": "our DFT code", "energy_above_hull_meV_per_atom": 0, "magnetic_order": "none"}, "run_times": {"this_property": ["Our DFT code, r²SCAN+rVV10 single point with Bader charges (20 atoms, 72 k-points): 26 s on 16 vCPUs (Intel Xeon)."]}}